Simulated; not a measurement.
{"formula": "Rb2Tl2PoO6", "space_group": "C2/m", "property": "effective masses", "method": {"name": "r²SCAN without spin–orbit coupling or phonons, as the bare bands' conductivity masses, averaged over each edge's carriers at 300 K", "program": "The DFT code and BoltzTraP2 26.3.1"}, "notes": ["A carrier's mass is the harmonic mean over directions.", "The distance to the next band is the least at one k-point, among the states within 0.1 eV of the edge.", "Spin–orbit coupling on its heavy atoms can change the masses markedly.", "Coordinates of k are in the reciprocal axes of the conventional cell.", "The remaining notes are on the crystal's structure and ground state.", "Nearly all the compounds of Po from which the hull is built are copies of like elements' compounds, so a missing competing phase is likelier than usual."], "caution": "Some of these results are doubtful; see the notes after them.", "structure": {"cell": {"a": 6.021, "b": 10.343, "c": 6.915, "beta": 107.89}, "sites": [["Rb", "4g", 0, 0.1708, 0], ["Tl", "4h", 0, 0.3349, 0.5], ["Po", "2c", 0, 0, 0.5], ["O", "4i", 0.2655, 0, 0.3277], ["O", "8j", 0.2196, 0.1663, 0.6739]], "relaxed_in": "r²SCAN", "starting_structure": "a guess, made by putting other elements into another crystal's structure, with its cell estimated from like compounds, by learned potentials and a fit to DFT's volumes"}, "values": {"electron_mass_mₑ": 2.1, "electron_masses_by_direction_mₑ": {"at 11° from [10−1]": 1.8, "at 19° from [101]": 2.3, "along b": 2.5}, "electron_density_of_states_mass_mₑ": 2.6, "effective_density_of_conduction_states_at_300_K_per_cm3": 1.1e+20, "conduction_bottom_at": "Γ", "distance_to_the_next_conduction_band_eV": 0.95, "hole_mass_mₑ": 11, "hole_masses_by_direction_mₑ": {"at 7° from the normal to the bc plane": 7.0, "along b": 8.5, "at 7° from c": 42}, "hole_density_of_states_mass_mₑ": 17, "effective_density_of_valence_states_at_300_K_per_cm3": 1.8e+21, "valence_top_at": "near k = (0.64, 0, −0.2)", "distance_to_the_next_valence_band_eV": 0.84}, "ground_state": {"method": "r²SCAN", "program": "dft", "energy_above_hull_meV_per_atom": 36, "magnetic_order": "none"}, "notes_on_the_results": {"notes": ["The remaining notes are on the crystal's structure and ground state.", "Spin–orbit coupling narrows the gap in r²SCAN little, if at all. In our tests on such compounds of Pb, Bi or Po, that gap was typically 20 to 30% narrower than HSE06's, which may itself be too wide."], "on_the_method": {"known_error": "We have no test on bands as narrow as its holes', whose masses depend strongly on the functional, and whose real carriers often hop as small polarons, while in our tests the electrons' masses of 12 semiconductors were 8% off HSE06's."}}, "run_times": {"this_property": ["r²SCAN single point with band energies, 2 runs (11 atoms, 48 k-points): 12 s (bands at 1 k-point) and 23 s (bands at 77 k-points) on 4 vCPUs (Intel Xeon).", "r²SCAN single point with band energies, 4 runs (11 atoms, 48 k-points): from 11 s (bands at 267 k-points) to 24 s (bands at 320 k-points) on 16 vCPUs (Intel Xeon), summing to 81 s.", "BoltzTraP2, band interpolation and Boltzmann transport (11 atoms, 2 bands, 602 irreducible k-points): 5 s on 4 vCPUs (Intel Xeon).", "Together these used 24 vCPU-minutes."]}}